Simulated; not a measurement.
{"property": "segregation of a dopant, solute or vacancy to a planar fault", "host": "Rh", "host_structure": "fcc", "fault": "top of the slip by 1/6[1 1 -2] on (1 1 1)", "guest": "Ru on a site of Rh", "series": ["Guests on sites of Rh at the top of the slip by 1/6[1 1 -2] on (1 1 1) in fcc Rh"], "definition": "A segregation energy is that of the cell with the guest at a site, less that with it at the reference, 9.9 Å from the fault's middle. A negative one means that the fault binds the guest. The crystal has slipped by 0.56 of the vector, where its energy is highest, so a negative one lowers the barrier to slip.", "method": "r²SCAN, with plane waves and PAW, in a fixed periodic cell of 120 sites, in which the faults lie 22 Å apart and the guest 9.3 Å from its images. The learned potential PET-MAD, which knows no charge, relaxed 15 starts, with the guest or its neighbours pushed off each site. r²SCAN relaxed every atom, from each ideal site, keeping each start's symmetry, with each atomic plane's centre held sideways. The plane waves faded out smoothly about a cutoff of 450 eV, with Gaussian smearing of 0.2 eV, and energies are taken to zero width. It was relaxed on 4×4×1 k-points, and its energy is on 7×7×2. The DFT code's search for lower electronic states ran on each final structure, on the coarser mesh, and included magnetic ones. PBEsol and RPBE repeated the main sites as single points on r²SCAN's structures, at 360 and 360 eV. The structures were scaled by 0.995 for PBEsol and 1.014 for RPBE, which brings the pure host to that functional's own volume. There is no spin–orbit coupling, and no vibration or temperature. Neighbours are listed out to 3.28 Å, or to 1.22 times the nearest one's distance if that is more.", "known_errors": "These segregation energies haven't been checked against measurements. Wider or longer cells, or denser k-meshes, moved the energies of ten substitutional solutes in nonmagnetic elemental metals by 0.005 eV (5%) on average, and at most by 0.02. Larger cells weren't tried in compounds. A search with three times the starts and no symmetry changed one of 13 cases drawn at random, none of them an interstitial, by over 0.01 eV. That was Ni in TiN, by 0.06, which can leave its site in several directions. A metal's expansion is an estimate, corrected by the finer mesh's stress and a guessed stiffness, and can differ by 0.05 Å from its relaxed structure's.", "segregation_energy_on_the_site_nearest_the_fault's_middle_eV": {"r2SCAN": 0.067, "PBEsol": 0.067, "RPBE": 0.063}, "agreement": "The methods agree on the sign. They span 0.004, or 6% of their mean size.", "lowest_site_near_the_fault": {"height_ang": -3.32, "segregation_energy_eV": {"r2SCAN": -0.039, "PBEsol": -0.04, "RPBE": -0.036}}, "sites": [{"height_ang": -1.14, "segregation_energy_eV": {"r2SCAN": 0.067, "PBEsol": 0.067, "RPBE": 0.063}, "r2SCAN": {"without_the_guest": {"neighbours_ang": "2 Rh at 2.649, 3 Rh at 2.680, 6 Rh at 2.688, 1 Rh at 3.193", "bader_charge_e": -0.01}, "neighbours_ang": "1 Rh at 2.629, 2 Rh at 2.641, 2 Rh at 2.651, 2 Rh at 2.662, 2 Rh at 2.677, 2 Rh at 2.689, 1 Rh at 3.200", "move_off_the_site_ang": 0.02, "bader_charge_e": 0.23, "segregation_on_the_coarser_mesh_eV": 0.059}}, {"height_ang": -3.32, "segregation_energy_eV": {"r2SCAN": -0.039, "PBEsol": -0.04, "RPBE": -0.036}, "r2SCAN": {"without_the_guest": {"neighbours_ang": "3 Rh at 2.680, 9 Rh at 2.687", "bader_charge_e": 0.01}, "neighbours_ang": "3 Rh at 2.660, 2 Rh at 2.666, 6 Rh at 2.676, 1 Rh at 2.682", "move_off_the_site_ang": 0.01, "bader_charge_e": 0.25, "segregation_on_the_coarser_mesh_eV": -0.042}}, {"height_ang": -5.52, "segregation_energy_eV": {"r2SCAN": -0.009}, "r2SCAN": {"without_the_guest": {"neighbours_ang": "12 Rh at 2.687", "bader_charge_e": 0.0}, "neighbours_ang": "7 Rh at 2.671, 5 Rh at 2.674", "move_off_the_site_ang": 0.0, "bader_charge_e": 0.24, "segregation_on_the_coarser_mesh_eV": -0.007}}, {"height_ang": -7.71, "segregation_energy_eV": {"r2SCAN": 0.001}, "r2SCAN": {"without_the_guest": {"neighbours_ang": "12 Rh at 2.688", "bader_charge_e": 0.0}, "neighbours_ang": "12 Rh at 2.673", "move_off_the_site_ang": 0.0, "bader_charge_e": 0.24, "segregation_on_the_coarser_mesh_eV": 0.003}}, {"height_ang": -9.91, "role": "the reference", "stands_at_eV": 0.0, "r2SCAN": {"without_the_guest": {"neighbours_ang": "12 Rh at 2.688", "bader_charge_e": 0.0}, "neighbours_ang": "12 Rh at 2.673", "move_off_the_site_ang": 0.0, "bader_charge_e": 0.24}}], "change_in_the_fault's_energy_for_each_percent_of_those_sites_mJ_per_m2": {"about": "It's an estimate for dilute guests spread at random, with no segregation. One part sums the energies on the 6 atomic planes of Rh nearest the fault, and is uncertain by about 0.8, from the reference alone. The other is from the fault's own stress, as each per cent changes the lattice by −0.006%, taken as alike along all axes.", "r2SCAN": 1.0, "its_parts": {"from_the_sites": 1.0, "from_the_lattice": 0.0}}, "relaxation_volume_at_the_reference_from_the_cell's_pressure_r2SCAN_ang3": -0.3, "clean_fault_r2SCAN": {"energy_mJ_per_m2": 496, "expansion_along_the_normal_ang": 0.06, "volume_for_each_site_ang3": 13.77}, "perfect_crystal_r2SCAN": {"space_group": "Fm-3m (225)", "unstrained_cell_to_which_the_indices_refer": {"a_ang": 3.801, "b_ang": 3.801, "c_ang": 3.801, "alpha": 90.0, "beta": 90.0, "gamma": 90.0}, "bulk_modulus_at_fixed_shape_and_sites_GPa": 281}, "structures_r2SCAN": {"about": "The atoms are those nearest the guest, in Å from it, with z along the fault's normal.", "cell_ang": [[8.063, -4.655, 0.0], [0.0, 9.311, 0.0], [-0.591, 1.21, 22.007]], "at_a_height_of_-1.14_ang": ["Ru 0.000 0.000 0.000", "Rh -1.319 -0.761 -2.143", "Rh -0.571 1.214 2.274", "Rh 0.766 -1.101 2.275", "Rh 1.350 -0.762 -2.151", "Rh 0.015 1.551 -2.152", "Rh -2.661 0.010 0.018", "Rh -1.322 -2.310 0.018", "Rh 1.354 -2.309 0.015", "Rh -1.324 2.327 0.014", "Rh 1.353 2.324 0.019", "Rh 2.689 0.009 0.019", "Rh -1.925 -1.111 2.302", "Rh 2.113 1.220 2.304", "Rh 0.013 -3.103 -2.170", "Rh -2.682 1.563 -2.170", "Rh 2.706 1.562 -2.165", "Rh -0.580 -3.439 2.298", "Rh -3.269 1.217 2.298", "Rh 0.766 3.546 2.298", "Rh 3.454 -1.110 2.298", "Rh -0.577 -0.333 4.477", "Rh -1.330 0.783 -4.355", "Rh 0.013 -1.543 -4.355", "Rh 1.357 0.783 -4.354", "Rh -2.674 -3.095 -2.165", "Rh -4.015 -2.318 0.019", "Rh 2.106 -3.435 2.294", "Rh -1.922 3.543 2.294", "Rh -1.331 3.886 -2.165"], "at_the_reference": ["Ru 0.000 0.000 0.000", "Rh 1.336 -0.772 -2.181", "Rh -1.337 0.771 2.182", "Rh -1.336 -0.772 -2.181", "Rh 0.000 1.543 -2.182", "Rh 1.336 0.771 2.183", "Rh 1.336 2.315 0.000", "Rh 2.673 0.000 0.001", "Rh 0.000 -1.543 2.182", "Rh -1.337 2.315 0.000", "Rh -1.337 -2.315 0.000", "Rh 1.337 -2.316 0.000", "Rh -2.674 0.000 0.000", "Rh 2.691 1.554 -2.196", "Rh 0.000 -3.108 -2.196", "Rh 0.000 3.107 2.197", "Rh -2.691 -1.554 2.197", "Rh 2.692 -1.554 2.197", "Rh -2.692 1.554 -2.196", "Rh 1.343 0.775 -4.386", "Rh 0.000 -1.551 -4.386", "Rh 0.000 1.550 4.387", "Rh 2.686 3.103 2.194", "Rh 4.030 -0.775 -2.193", "Rh -1.344 3.878 -2.193", "Rh -1.343 -0.776 4.387", "Rh 2.686 -3.103 -2.193", "Rh -1.343 0.775 -4.386", "Rh -2.687 -3.103 -2.193", "Rh 1.344 -3.878 2.194"]}, "run_times": ["r²SCAN relaxation of the perfect crystal, in the DFT code (1 atoms): 13 s on 8 vCPUs (AMD EPYC).", "r²SCAN single points of the perfect crystal, in the DFT code (10 atoms): 175 s on 8 vCPUs (AMD EPYC).", "r²SCAN relaxations and single points along a slip, in the DFT code, 2 runs (10 atoms): 179 to 1,861 s each on 16 vCPUs (AMD EPYC).", "a search of a guest's sites and forms on the learned potential PET-MAD (120 atoms): 53 s on 16 vCPUs (AMD EPYC).", "r²SCAN runs of the wide cell without a guest, in the DFT code, 2 runs (120 atoms): 185 to 1,125 s each on 16 vCPUs (AMD EPYC).", "r²SCAN relaxation and single point of a guest at one site, in the DFT code, 5 runs (120 atoms): 5,167 to 6,156 s each on 16 vCPUs (Intel Xeon).", "PBEsol search for the perfect crystal's volume, in the DFT code (1 atoms): 7 s on 8 vCPUs (AMD EPYC).", "PBEsol single points on r²SCAN's structures, in the DFT code, 3 runs (120 atoms): 1,031 to 1,742 s each on 16 vCPUs (AMD EPYC, Intel Xeon).", "RPBE search for the perfect crystal's volume, in the DFT code (1 atoms): 8 s on 8 vCPUs (AMD EPYC).", "RPBE single points on r²SCAN's structures, in the DFT code, 3 runs (120 atoms): 997 to 2,298 s each on 16 vCPUs (AMD EPYC, Intel Xeon)."]}